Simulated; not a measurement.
{"material": "P6₃/mmc Nd(0001) on P-4m2 InGaP₂(100) [zincblende (110)]", "family": "metals on semiconductors and insulators", "design": {"substrate": "InGaP2", "film": "Nd", "fit": 1}, "method": "One abrupt interface between two stoichiometric slabs in vacuum, at 0 K, with the film strained to the substrate. Indices are on the axes of each space group's standard setting. Each crystal was relaxed beforehand in r²SCAN+rVV10 in VASP. The learned potential PET-MAD ranked its faces and endings, and with D3 chose the arrangement, and but for magnetic metals and some other magnets set the film's thinning and inner displacements and each slab's far face, which DFT holds as they are. r²SCAN+rVV10 in our DFT code (PAW, 480 eV, dipole correction) relaxed up to 6 Å on each side of the interface, and the same atoms of each slab alone, for up to three pairs of endings. The values are those of the pair with the highest work of separation less the cost of its two cuts, which is the potential's less what the bare slabs gain in DFT. Band edges are those of the unstrained bulk crystals in HSE06, plus any spin–orbit shift from r²SCAN in VASP, lined up by the atoms' potentials in each slab's middle, and followed to the interface along any field there.", "check_against_measurements": {"summary": "The barriers were compared with published measurements on 249 pairs, whatever face was measured and with a pair's two barriers related by its measured gap, and were 0.45 eV off for electrons and 0.53 for holes (root mean square), with the largest misses on wide gaps. Their differences between two substrates under one metal beat predicting none, though for electrons only narrowly without the gaps of over 5 eV, but those between two metals on one substrate didn't: they were 0.44 eV off against 0.38, though 70% of those measured at 0.2 eV or more had the right sign. The works were compared with those of 62 pairs, mostly from liquid drops on ceramics or glass and then raised by 28% (the median by which the solid metals' calculated surface energies exceed their liquids' measured surface tensions), and were 0.76 J/m² too high on average, most of all on nitrides, SiC and diamond, and their differences were worse than predicting none (1.04 against 0.54 J/m²). The dipole is unchecked. Where two metals' barriers were calculated to differ by 0.65 eV or more, the measured difference was typically a third of that, so a ranking of metals is the calculation's, and may not hold in real contacts. The 25 electron barriers that were calculated at 0.6 eV or less, with 1.5 eV or more for holes, were 0.5 eV too low on average. About a fifth of the library was added after this comparison: most of its magnets, ordered alloys and semimetals, every crystal of over 24 atoms, and those with Pr, Nd or a noble gas. Eleven electron barriers with those metals, seven of them Cr's, were then 0.77 eV off, or 0.43 without Cr on BN, which was 2.2 eV too low. Three more were stopped unfinished.", "properties": {"electron barrier": {"bar": "missed, with an error in a change of substrate of 0.63 eV, against a bar of 0.40 and 1.31 for predicting no change", "least_change_taken_as_resolved": "0.65 eV"}, "hole barrier": {"bar": "missed, with an error in a change of substrate of 0.80 eV, against a bar of 0.40 and 1.71 for predicting no change", "least_change_taken_as_resolved": "0.8 eV"}}, "failed": {"a barrier's change between two metals on one substrate": "an error of 0.44 eV, against a bar of 0.40 and 0.38 for predicting no change", "work of separation": "an error in a change of 1.04 J/m², against a bar of 0.45 and 0.54 for predicting no change"}}, "known_limit": "Against measurements of liquid metals on crystals with a gap, this method's works of separation did worse than predicting no change. They are those of ideal, clean faces, and can be many times the measured ones, above all on diamond, SiC and nitrides.", "warnings": ["Under this face, InGaP₂'s ordered cell has planes with unlike shares of In and Ga, where a random alloy's are alike. So its bare levels and the values belong to this ordering and ending, and needn't be the alloy's.", "The 4f electrons of Nd are held in the core, as for a trivalent atom, by pslibrary's PAW files with an added f projector that was set by agreement with VASP.", "InGaP₂ is a small ordered cell, which stands for a crystal whose mixed atoms are usually disordered. Its gap and band edges may differ from a random one's by a few tenths of an eV.", "Nothing tests how far the two crystals would react in time, or whether this interface could be grown. Other faces, endings or oxygen contents can give very different values."], "caution": "Some of these results are doubtful; see the notes after them.", "substrate": {"formula": "InGaP2", "space_group": "P-4m2", "lattice_lengths_A": [3.985, 3.985, 5.709], "face": "(100)", "cells_in_the_ending": 1, "outer_planes_before_relaxing": "GaP, InP at 2.0 Å", "on_the_relaxed_bare_face": "each element's outermost atom lies at a depth of 0.0 Å for P, 0.7 Å for Ga and 2.1 Å for In", "hse06_gap_eV": 1.78, "r2scan_rvv10_gap_without_spin_orbit_coupling_eV": 1.39, "spin_orbit_coupling_included": true, "bare_ionisation_energy_eV": 5.76, "bare_electron_affinity_eV": 3.98}, "film": {"formula": "Nd", "space_group": "P6_3/mmc", "lattice_lengths_A": [3.691, 3.691, 11.843], "face": "(0001)", "cells_in_the_ending": 1, "outer_planes_before_relaxing": "Nd, Nd at 3.0 Å", "note": "The lattice lengths are the unstrained crystal's, and the bare levels the strained film's.", "bare_work_function_eV": 3.33}, "fit": "13 cells of Nd(0001) on 7 of InGaP₂(100), with [5-4-10] along [02-1], in 159.2 Å² and 220 atoms; the film is strained by +4.0% and −0.1% in the plane and −2.4% along its normal", "values": {"electron_barrier_eV": 0.72, "hole_barrier_eV": 1.06, "work_of_separation_J_per_m2": 2.29, "shortest_distance_across_A": 2.8, "interface_dipole_eV": -1.37}, "standard_errors": {"electron_barrier_eV": 0.05, "hole_barrier_eV": 0.05, "interface_dipole_eV": 0.12, "shortest_distance_across_A": 0.03}, "definitions": {"electron_barrier_eV": "The substrate's conduction edge less the Fermi level.", "hole_barrier_eV": "The Fermi level less the substrate's valence edge.", "work_of_separation_J_per_m2": "The energy to part the interface into two relaxed slabs, with the film still strained.", "shortest_distance_across_A": "The shortest distance between an atom of the substrate and one of the film.", "interface_dipole_eV": "How far joining raises the film's levels against the substrate's, from where a common vacuum level puts them.", "standard_errors": "Rough allowances for tied endings, a field in a slab, charge in r²SCAN's bands or a semimetal's gap on the k-mesh. They aren't statistical, and leave out the method's own error."}, "search": ["the learned potential PET-MAD, with D3's dispersion, relaxed 32 placings of 2 pairs of endings, and has a work of separation of 2.22 J/m² for this one", "InGaP₂ ends, before relaxing and in one cell of its face, in GaP, InP at 2.0 Å", "Nd ends, before relaxing and in one cell of its face, in Nd, Nd at 3.0 Å", "InGaP₂'s indices are on its ordered cell's axes, and its (100) is the (110) face of its parent zincblende", "the potential has no spin, and was given La in place of Nd"], "other_endings": ["in the same DFT with InGaP₂ ending in InP, GaP at 2.0 Å, which ranks 0.00 J/m² behind: electron barrier 0.81 eV, hole barrier 0.97 eV, dipole −1.12 eV and work of separation 2.28 J/m², with a bare ionisation energy of 5.42 eV for InGaP₂ and Nd–P nearest across (its joined cell's furthest atom, of Nd, moved 3.37 Å; less sure, for a rearranged joined cell, a rearranged bare slab and a slab that may have changed form)", "another pair of endings ties with the first, in this ranking or in the potential's alone, so its values could have come first"], "bonding": "shortest distance across 2.80 Å (Nd–P, the film's atom first); contacts within 1.17 times their covalent radii and 0.7 Å of both atoms' shortest: Nd–P 13.2 per nm² at 2.80–3.29 Å, Nd–Ga 16.3 per nm² at 2.96–3.64 Å", "structure": {"cell_A": [[-7.969, 5.709, 0.0], [-11.954, -11.418, 0.0], [0.0, 0.0, 46.08]], "symbols": "In P Ga P In P Ga P In P Ga P In P Ga P In P Ga P In P Ga P In P Ga P In P Ga P In P Ga P In P Ga P In P Ga P In P Ga P In P Ga P In P Ga P In P Ga P In P Ga P In P Ga P In P Ga P In P Ga P In P Ga P In P Ga P In P Ga P In P Ga P In P Ga P In P Ga P In P Ga P In P Ga P In P Ga P In P Ga P In P Ga P In P Ga P In P Ga P In P Ga P In P Ga P In P Ga P In P Ga P In P Ga P In P Ga P In P Ga P In P Ga P In P Ga P In P Ga P Nd Nd Nd Nd Nd Nd Nd Nd Nd Nd Nd Nd Nd Nd Nd Nd Nd Nd Nd Nd Nd Nd Nd Nd Nd Nd Nd Nd Nd Nd Nd Nd Nd Nd Nd Nd Nd Nd Nd Nd Nd Nd Nd Nd Nd Nd Nd Nd Nd Nd Nd Nd", "substrate_atoms": 168, "positions_from_the_learned_potential_A": [[-15.94, -6.11, 7.16], [-13.95, -1.76, 6.59], [-13.94, -2.86, 8.7], [-15.94, -4.18, 8.73], [-15.94, -5.72, 10.77], [-13.95, -1.58, 10.73], [-13.95, -2.85, 12.73], [-15.94, -4.16, 12.73], [-15.94, -5.71, 14.73], [-13.95, -1.55, 14.73], [-13.95, -2.85, 16.72], [-15.94, -4.16, 16.72], [-15.94, -5.71, 18.71], [-13.95, -1.55, 18.71], [-13.95, -2.85, 20.7], [-15.94, -4.16, 20.7], [-15.94, -5.71, 22.7], [-13.95, -1.55, 22.7], [-13.98, -2.84, 24.68], [-15.95, -4.19, 24.74], [-15.94, -5.77, 26.7], [-14.0, -1.47, 26.65], [-13.99, -2.49, 28.79], [-15.91, -4.08, 28.69], [-11.96, -6.11, 7.16], [-9.97, -1.76, 6.59], [-9.96, -2.86, 8.7], [-11.95, -4.18, 8.73], [-11.95, -5.72, 10.77], [-9.96, -1.58, 10.73], [-9.96, -2.85, 12.73], [-11.95, -4.16, 12.73], [-11.95, -5.71, 14.73], [-9.96, -1.55, 14.73], [-9.96, -2.85, 16.72], [-11.95, -4.16, 16.72], [-11.95, -5.71, 18.71], [-9.96, -1.55, 18.71], [-9.96, -2.85, 20.7], [-11.95, -4.16, 20.7], [-11.95, -5.71, 22.7], [-9.96, -1.55, 22.7], [-10.01, -2.88, 24.63], [-12.01, -4.18, 24.72], [-11.97, -5.71, 26.72], [-10.04, -1.5, 26.54], [-10.11, -2.39, 28.7], [-11.97, -3.98, 28.66], [-11.96, -0.4, 7.16], [-2.0, -1.76, 6.59], [-9.96, 2.84, 8.7], [-11.95, 1.53, 8.73], [-11.95, -0.01, 10.77], [-1.99, -1.58, 10.73], [-9.96, 2.85, 12.73], [-11.95, 1.55, 12.73], [-11.95, 0.0, 14.73], [-1.99, -1.55, 14.73], [-9.96, 2.85, 16.72], [-11.95, 1.55, 16.72], [-11.95, 0.0, 18.71], [-1.99, -1.55, 18.71], [-9.96, 2.85, 20.7], [-11.95, 1.55, 20.7], [-11.95, 0.0, 22.7], [-1.99, -1.55, 22.7], [-9.95, 2.83, 24.63], [-11.96, 1.57, 24.66], [-12.0, 0.06, 26.65], [-1.94, -1.65, 26.66], [-9.9, 2.84, 28.72], [-12.04, 1.61, 28.69], [-7.98, -6.11, 7.16], [-5.98, -1.76, 6.59], [-5.98, -2.86, 8.7], [-7.97, -4.18, 8.73], [-7.97, -5.72, 10.77], [-5.98, -1.58, 10.73], [-5.98, -2.85, 12.73], [-7.97, -4.16, 12.73], [-7.97, -5.71, 14.73], [-5.98, -1.55, 14.73], [-5.98, -2.85, 16.72], [-7.97, -4.16, 16.72], [-7.97, -5.71, 18.71], [-5.98, -1.55, 18.71], [-5.98, -2.85, 20.7], [-7.97, -4.16, 20.7], [-7.97, -5.71, 22.7], [-5.98, -1.55, 22.7], [-6.0, -2.9, 24.58], [-8.01, -4.16, 24.68], [-8.0, -5.59, 26.74], [-5.98, -1.52, 26.45], [-5.95, -2.58, 28.5], [-8.03, -3.87, 28.68], [-7.98, -0.4, 7.16], [-5.98, 3.95, 6.59], [-5.98, 2.84, 8.7], [-7.97, 1.53, 8.73], [-7.97, -0.01, 10.77], [-5.98, 4.13, 10.73], [-5.98, 2.85, 12.73], [-7.97, 1.55, 12.73], [-7.97, -0.0, 14.73], [-5.98, 4.16, 14.73], [-5.98, 2.85, 16.72], [-7.97, 1.55, 16.72], [-7.97, -0.0, 18.71], [-5.98, 4.16, 18.71], [-5.98, 2.85, 20.7], [-7.97, 1.55, 20.7], [-7.97, -0.0, 22.7], [-5.98, 4.16, 22.7], [-5.94, 2.87, 24.71], [-7.94, 1.58, 24.68], [-8.01, -0.03, 26.59], [-5.95, 3.99, 26.87], [-6.02, 2.44, 28.92], [-8.11, 1.08, 28.86], [-3.99, -0.4, 7.16], [-13.95, -7.47, 6.59], [-13.94, -8.57, 8.7], [-3.98, 1.53, 8.73], [-3.98, -0.01, 10.77], [-13.95, -7.28, 10.73], [-13.95, -8.56, 12.73], [-3.98, 1.55, 12.73], [-3.98, -0.0, 14.73], [-13.95, -7.26, 14.73], [-13.95, -8.56, 16.72], [-3.98, 1.55, 16.72], [-3.98, -0.0, 18.71], [-13.95, -7.26, 18.71], [-13.95, -8.56, 20.7], [-3.98, 1.55, 20.7], [-3.98, -0.0, 22.7], [-13.95, -7.26, 22.7], [-13.91, -8.56, 24.69], [-3.94, 1.57, 24.72], [-3.93, -0.09, 26.61], [-13.95, -7.33, 26.79], [-14.1, -8.68, 28.83], [-4.0, 1.0, 28.88], [-7.98, 5.31, 7.16], [-9.97, -7.47, 6.59], [-9.96, -8.57, 8.7], [-11.95, -9.88, 8.73], [-7.97, 5.7, 10.77], [-9.96, -7.28, 10.73], [-9.96, -8.56, 12.73], [-11.95, -9.87, 12.73], [0.0, 0.0, 14.73], [-9.96, -7.26, 14.73], [-9.96, -8.56, 16.72], [-11.95, -9.87, 16.72], [0.0, 0.0, 18.71], [-9.96, -7.26, 18.71], [-9.96, -8.56, 20.7], [-11.95, -9.87, 20.7], [0.0, 0.0, 22.7], [-9.96, -7.26, 22.7], [-9.95, -8.56, 24.68], [-11.92, -9.9, 24.74], [-7.92, 5.61, 26.69], [-9.95, -7.22, 26.67], [-9.98, -8.33, 28.79], [-11.88, -9.9, 28.69], [-8.43, 0.46, 39.49], [-6.52, -0.44, 36.73], [-6.4, -2.77, 33.83], [-4.17, -1.78, 30.84], [-12.11, 0.02, 39.49], [-10.2, -0.88, 36.73], [-10.09, -2.87, 33.68], [-7.82, -1.47, 30.64], [-6.29, -2.61, 39.49], [-4.38, -3.52, 36.73], [-12.44, 0.29, 33.74], [-10.39, 0.36, 30.79], [-13.65, -3.49, 39.49], [-11.73, -4.4, 36.73], [-11.64, -6.29, 33.5], [-9.92, -5.44, 30.21], [-7.82, -6.13, 39.49], [-13.88, -1.32, 36.73], [-13.83, -3.41, 33.78], [-12.04, -2.59, 31.33], [-9.97, -3.05, 39.49], [-8.05, -3.96, 36.73], [-8.14, -6.12, 33.68], [-6.12, -5.28, 30.46], [-17.32, -3.93, 39.49], [-15.41, -4.84, 36.73], [-15.26, -6.77, 33.52], [-13.87, -5.77, 29.96], [-11.5, -6.57, 39.49], [-9.59, -7.47, 36.73], [-17.61, -3.87, 33.94], [-16.0, -2.69, 31.3], [-6.9, 3.97, 39.49], [-4.99, 3.07, 36.73], [-5.25, 0.8, 33.65], [-4.0, 2.59, 31.36], [-13.03, -10.08, 39.49], [-19.09, -5.28, 36.73], [-6.9, 4.29, 33.69], [-17.81, -5.99, 29.83], [-15.18, -7.01, 39.49], [-13.26, -7.91, 36.73], [-13.45, -10.09, 33.83], [-11.98, -8.44, 31.28], [-2.61, -2.17, 39.49], [-8.67, 2.63, 36.73], [-8.52, 0.49, 34.03], [-8.01, 2.73, 31.34], [-4.76, 0.9, 39.49], [-2.84, -0.01, 36.73], [-2.75, -2.07, 33.79], [-1.63, -0.16, 30.37]], "relaxed_positions_A": [[-15.94, -6.11, 7.16], [-13.95, -1.76, 6.59], [-13.94, -2.86, 8.7], [-15.94, -4.18, 8.73], [-15.94, -5.72, 10.77], [-13.95, -1.58, 10.73], [-13.95, -2.85, 12.73], [-15.94, -4.16, 12.73], [-15.94, -5.71, 14.73], [-13.95, -1.55, 14.73], [-13.95, -2.85, 16.72], [-15.94, -4.16, 16.72], [-15.94, -5.71, 18.71], [-13.95, -1.55, 18.71], [-13.95, -2.85, 20.7], [-15.94, -4.16, 20.7], [-15.94, -5.71, 22.7], [-13.95, -1.55, 22.7], [-13.97, -2.84, 24.71], [-15.94, -4.2, 24.75], [-15.92, -5.78, 26.76], [-13.99, -1.47, 26.66], [-13.95, -2.48, 28.79], [-15.89, -4.16, 28.77], [-11.96, -6.11, 7.16], [-9.97, -1.76, 6.59], [-9.96, -2.86, 8.7], [-11.95, -4.18, 8.73], [-11.95, -5.72, 10.77], [-9.96, -1.58, 10.73], [-9.96, -2.85, 12.73], [-11.95, -4.16, 12.73], [-11.95, -5.71, 14.73], [-9.96, -1.55, 14.73], [-9.96, -2.85, 16.72], [-11.95, -4.16, 16.72], [-11.95, -5.71, 18.71], [-9.96, -1.55, 18.71], [-9.96, -2.85, 20.7], [-11.95, -4.16, 20.7], [-11.95, -5.71, 22.7], [-9.96, -1.55, 22.7], [-10.02, -2.86, 24.67], [-12.0, -4.18, 24.74], [-11.97, -5.72, 26.77], [-10.05, -1.5, 26.59], [-10.14, -2.43, 28.76], [-11.99, -4.09, 28.78], [-11.96, -0.4, 7.16], [-2.0, -1.76, 6.59], [-9.96, 2.84, 8.7], [-11.95, 1.53, 8.73], [-11.95, -0.01, 10.77], [-1.99, -1.58, 10.73], [-9.96, 2.85, 12.73], [-11.95, 1.55, 12.73], [-11.95, 0.0, 14.73], [-1.99, -1.55, 14.73], [-9.96, 2.85, 16.72], [-11.95, 1.55, 16.72], [-11.95, 0.0, 18.71], [-1.99, -1.55, 18.71], [-9.96, 2.85, 20.7], [-11.95, 1.55, 20.7], [-11.95, 0.0, 22.7], [-1.99, -1.55, 22.7], [-9.95, 2.86, 24.66], [-11.95, 1.57, 24.67], [-12.01, 0.1, 26.72], [-1.93, -1.64, 26.69], [-9.78, 2.95, 28.81], [-12.12, 1.73, 28.71], [-7.98, -6.11, 7.16], [-5.98, -1.76, 6.59], [-5.98, -2.86, 8.7], [-7.97, -4.18, 8.73], [-7.97, -5.72, 10.77], [-5.98, -1.58, 10.73], [-5.98, -2.85, 12.73], [-7.97, -4.16, 12.73], [-7.97, -5.71, 14.73], [-5.98, -1.55, 14.73], [-5.98, -2.85, 16.72], [-7.97, -4.16, 16.72], [-7.97, -5.71, 18.71], [-5.98, -1.55, 18.71], [-5.98, -2.85, 20.7], [-7.97, -4.16, 20.7], [-7.97, -5.71, 22.7], [-5.98, -1.55, 22.7], [-6.0, -2.89, 24.6], [-8.01, -4.15, 24.69], [-8.01, -5.6, 26.75], [-6.01, -1.5, 26.45], [-6.13, -2.55, 28.51], [-8.1, -3.96, 28.76], [-7.98, -0.4, 7.16], [-5.98, 3.95, 6.59], [-5.98, 2.84, 8.7], [-7.97, 1.53, 8.73], [-7.97, -0.01, 10.77], [-5.98, 4.13, 10.73], [-5.98, 2.85, 12.73], [-7.97, 1.55, 12.73], [-7.97, 0.0, 14.73], [-5.98, 4.16, 14.73], [-5.98, 2.85, 16.72], [-7.97, 1.55, 16.72], [-7.97, 0.0, 18.71], [-5.98, 4.16, 18.71], [-5.98, 2.85, 20.7], [-7.97, 1.55, 20.7], [-7.97, 0.0, 22.7], [-5.98, 4.16, 22.7], [-5.94, 2.86, 24.7], [-7.96, 1.58, 24.67], [-8.03, -0.01, 26.6], [-5.92, 3.99, 26.82], [-5.9, 2.6, 28.85], [-8.01, 1.07, 28.89], [-3.99, -0.4, 7.16], [-13.95, -7.47, 6.59], [-13.94, -8.57, 8.7], [-3.98, 1.53, 8.73], [-3.98, -0.01, 10.77], [-13.95, -7.28, 10.73], [-13.95, -8.56, 12.73], [-3.98, 1.55, 12.73], [-3.98, 0.0, 14.73], [-13.95, -7.26, 14.73], [-13.95, -8.56, 16.72], [-3.98, 1.55, 16.72], [-3.98, 0.0, 18.71], [-13.95, -7.26, 18.71], [-13.95, -8.56, 20.7], [-3.98, 1.55, 20.7], [-3.98, 0.0, 22.7], [-13.95, -7.26, 22.7], [-13.9, -8.58, 24.7], [-3.95, 1.54, 24.72], [-3.94, -0.08, 26.66], [-13.92, -7.35, 26.76], [-13.97, -8.54, 28.86], [-3.88, 1.04, 28.93], [-7.98, 5.31, 7.16], [-9.97, -7.47, 6.59], [-9.96, -8.57, 8.7], [-11.95, -9.88, 8.73], [-7.97, 5.7, 10.77], [-9.96, -7.28, 10.73], [-9.96, -8.56, 12.73], [-11.95, -9.87, 12.73], [0.0, 0.0, 14.73], [-9.96, -7.26, 14.73], [-9.96, -8.56, 16.72], [-11.95, -9.87, 16.72], [0.0, 0.0, 18.71], [-9.96, -7.26, 18.71], [-9.96, -8.56, 20.7], [-11.95, -9.87, 20.7], [0.0, 0.0, 22.7], [-9.96, -7.26, 22.7], [-9.94, -8.56, 24.7], [-11.91, -9.9, 24.74], [-7.89, 5.61, 26.72], [-9.94, -7.23, 26.67], [-9.89, -8.3, 28.79], [-11.77, -9.91, 28.73], [-8.53, 0.46, 39.53], [-6.62, -0.44, 36.77], [-6.23, -2.78, 33.64], [-4.3, -1.65, 30.66], [-12.21, 0.03, 39.53], [-10.29, -0.88, 36.77], [-9.91, -2.95, 33.82], [-7.86, -1.6, 30.81], [-6.38, -2.61, 39.53], [-4.47, -3.51, 36.77], [-12.28, 0.01, 33.8], [-10.49, 0.41, 30.56], [-13.74, -3.49, 39.53], [-11.83, -4.39, 36.77], [-11.53, -6.33, 33.77], [-9.92, -5.44, 30.42], [-7.92, -6.12, 39.53], [-13.97, -1.32, 36.77], [-13.79, -3.51, 33.96], [-12.1, -2.52, 31.27], [-10.06, -3.05, 39.53], [-8.15, -3.95, 36.77], [-7.96, -6.04, 33.78], [-6.14, -5.11, 30.66], [-17.42, -3.93, 39.53], [-15.51, -4.83, 36.77], [-15.16, -6.75, 33.79], [-13.89, -5.69, 30.34], [-11.6, -6.56, 39.53], [-9.68, -7.47, 36.77], [-17.51, -3.95, 33.83], [-15.87, -2.65, 31.22], [-7.0, 3.98, 39.53], [-5.08, 3.07, 36.77], [-5.04, 0.65, 33.79], [-3.89, 2.55, 31.32], [-13.13, -10.08, 39.53], [-19.18, -5.27, 36.77], [-6.87, 4.24, 33.78], [-17.75, -5.94, 30.19], [-15.27, -7.0, 39.53], [-13.36, -7.91, 36.77], [-13.29, -10.16, 33.8], [-11.85, -8.47, 31.25], [-2.71, -2.17, 39.53], [-8.76, 2.63, 36.77], [-8.56, 0.33, 33.93], [-7.75, 2.49, 31.29], [-4.85, 0.9, 39.53], [-2.94, -0.0, 36.77], [-2.65, -2.24, 33.83], [-1.47, -0.09, 30.4]], "largest_force_eV_per_A": 0.078}, "notes_on_the_results": {"warnings": ["The joined cell has rearranged, moving an atom of Nd in Nd by 2.6 Å, and another search could end elsewhere.", "Alone, the slab of Nd has rearranged, moving an atom of Nd by 1.9 Å, much as in the joined cell. Its bare levels are that slab's, and the work is measured against it."]}, "run_times": ["structure search with the learned potential PET-MAD and D3 (220 atoms): 666 s on 16 vCPUs (AMD EPYC).", "r²SCAN+rVV10 potentials and edges of a bulk crystal in our DFT code (4 atoms): 5 s on 16 vCPUs (AMD EPYC).", "HSE06 band edges of a bulk crystal in our DFT code (4 atoms): 8 s on 16 vCPUs (AMD EPYC).", "r²SCAN+rVV10 relaxation of a slab in our DFT code, 4 runs (168 to 220 atoms): 246 to 3,190 s each on 16 vCPUs (Intel Xeon).", "r²SCAN+rVV10 single point of a slab in our DFT code, 2 runs (220 atoms): 366 to 807 s each on 60 vCPUs (Intel Xeon).", "r²SCAN+rVV10 single point of a slab in our DFT code, 2 runs (168 atoms): 284 to 441 s each on 16 vCPUs (Intel Xeon).", "r²SCAN+rVV10 relaxation of a slab in our DFT code (52 atoms): 1,113 s on 16 vCPUs (Intel Xeon).", "r²SCAN+rVV10 single point of a slab in our DFT code (52 atoms): 258 s on 16 vCPUs (Intel Xeon)."]}